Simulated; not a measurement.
{"formula": "Lu3Y5O12", "space_group": "P1", "property": "band gap", "method": {"name": "HSE06, without phonons or spin–orbit coupling, but for the values that name the coupling", "program": "dft"}, "notes": ["HSE06's band edges were sought on its k-mesh, at points where the ground state's bands lie at or near their edges, and where its own levels pointed to a narrower gap. So a place that symmetry doesn't fix is usually taken from those bands, and is only rough.", "The change that spin–orbit coupling makes to the gap is from HSE06 made self-consistent with it.", "Coordinates of k are in the reciprocal axes of the conventional cell."], "values": {"band_gap_eV": 5.56, "gap_type": "indirect, but nearly direct", "valence_top_at": "near k = (0.15, 0.11, −0.14)", "conduction_bottom_at": "Γ", "least_direct_gap_eV": 5.58, "least_direct_gap_at": "Γ", "band_gap_with_spin_orbit_eV": 5.53, "least_direct_gap_with_spin_orbit_eV": 5.56}, "structure": {"cell": {"a": 9.106, "b": 9.097, "c": 9.114, "alpha": 109.45, "beta": 109.54, "gamma": 109.42}, "sites": [["Lu", "1a", 0, 0, 0], ["Lu", "1a", 0.0335, 0.8156, 0.2806], ["Lu", "1a", 0.2481, 0.7827, 0.9656], ["Lu", "1a", 0.314, 0.2822, 0.5297], ["Lu", "1a", 0.533, 0.7504, 0.7176], ["Lu", "1a", 0.8152, 0.2813, 0.0314], ["Y", "1a", 0.0323, 0.315, 0.782], ["Y", "1a", 0.0653, 0.564, 0.4988], ["Y", "1a", 0.2815, 0.5325, 0.2494], ["Y", "1a", 0.2835, 0.0317, 0.7475], ["Y", "1a", 0.5009, 0.5013, 0.9977], ["Y", "1a", 0.5302, 0.2482, 0.2148], ["Y", "1a", 0.5627, 0.0638, 0.4984], ["Y", "1a", 0.7519, 0.7831, 0.4685], ["Y", "1a", 0.7823, 0.5343, 0.7528], ["Y", "1a", 0.7819, 0.0306, 0.2456], ["O", "1a", 0.0103, 0.5241, 0.7083], ["O", "1a", 0.0131, 0.7931, 0.5188], ["O", "1a", 0.026, 0.7645, 0.0243], ["O", "1a", 0.0384, 0.5629, 0.2333], ["O", "1a", 0.0533, 0.2588, 0.0108], ["O", "1a", 0.0565, 0.0769, 0.2795], ["O", "1a", 0.2403, 0.2614, 0.7339], ["O", "1a", 0.2458, 0.0407, 0.9849], ["O", "1a", 0.2727, 0.4885, 0.4783], ["O", "1a", 0.2932, 0.5785, 0.0209], ["O", "1a", 0.3095, 0.0199, 0.5048], ["O", "1a", 0.3288, 0.8035, 0.7645], ["O", "1a", 0.5073, 0.9856, 0.2133], ["O", "1a", 0.5105, 0.8033, 0.4935], ["O", "1a", 0.5218, 0.5017, 0.2592], ["O", "1a", 0.5402, 0.3045, 0.4786], ["O", "1a", 0.5511, 0.5452, 0.7886], ["O", "1a", 0.5562, 0.2713, 0.9763], ["O", "1a", 0.7394, 0.0008, 0.9742], ["O", "1a", 0.7563, 0.7614, 0.2058], ["O", "1a", 0.7706, 0.2926, 0.7839], ["O", "1a", 0.7958, 0.7757, 0.7222], ["O", "1a", 0.8136, 0.3018, 0.2888], ["O", "1a", 0.8238, 0.0638, 0.518]], "relaxed_in": "r²SCAN", "starting_structure": "a guess, made by putting other elements into another crystal's structure, and relaxing or resizing it with learned potentials"}, "ground_state": {"method": "r²SCAN", "program": "dft", "energy_above_hull_meV_per_atom": 2, "band_gap_eV": 4.42, "magnetic_order": "none"}, "notes_on_the_results": {"notes": ["At their nearest, the two edges' k-points lie 0.15 Å⁻¹ apart."], "on_the_method": {"known_error": "In our tests on crystals other than halides to which it gave 4 to 6 eV, HSE06 missed 14 measured band gaps by 0.4 eV on average, nearly always too narrow, and 28 edges of absorption by as much, either way."}}, "run_times": {"this_property": ["HSE06 single point with band energies (40 atoms, 2×2×2 k-mesh, bands at 1 k-point): 46 s on 32 vCPUs (AMD EPYC).", "HSE06 single point with band energies (40 atoms, 8 k-points, bands at 5 k-points): 2.6 min on 16 vCPUs (AMD EPYC).", "r²SCAN+SOC single point with band energies (40 atoms, 18 k-points, with a search for the band edges over many further k-points): 89 s on 16 vCPUs (AMD EPYC).", "HSE06+SOC single point with band energies (40 atoms, 8 k-points, bands at 2 k-points): 34 min on 8 vCPUs (AMD EPYC).", "Together these used 6.0 vCPU-hours."]}}